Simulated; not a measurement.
{"property": "how strain changes a point defect's energies", "host": "3C-SiC", "formula": "SiC", "defect": "B on a site of Si", "symbol": "B_Si", "method": "Plane-wave PAW DFT, in a supercell of 256 sites with one k-point away from Γ, Gaussian smearing of 0.01 eV and no symmetry, at 0 K and without vibrations, dispersion or spin–orbit coupling. Each charge starts from its own lowest site, structure and spin, which a search of many sites, rebonded shapes and random moves had found in r²SCAN and HSE06, without strain and with an older build. HSE06 relaxed the atoms to 0.005 eV/Å without strain, and to 0.01 at each strain of the series. DD-r²SCAN and r²SCAN each moved the atoms again, without strain. Each method has its own lattice and elastic constants, and its cutoff's middle is 390 eV in HSE06, 450 eV in DD-r²SCAN and 450 eV in r²SCAN. DD-r²SCAN is a dielectric-dependent global hybrid on r²SCAN, whose 15.3% of exact exchange is the inverse of r²SCAN's optical permittivity. G₀W₀ gives only the slope of the host's gap, on r²SCAN's orbitals and lattice and among 6×6×6 k-points. Each relaxed cell was searched for lower electronic states, with an open shell's net spin held. A strained one starts from the unstrained structure and magnetic order, so another form may come lower under strain. Dipoles come from the stress less the perfect supercell's, averaged over the defect's own symmetry. Charged formation energies have Kumagai and Oba's correction, with r²SCAN's static permittivity and its slope in the strain. Their dipoles take the band edge's own slope, in place of the program's estimated offset.", "known_error": "Against measurements, and as a share of their mean size, HSE06 missed the volumes of 12 dopants in Si, Ge, GaAs and diamond by 20% on average, the pressure shifts of 16 levels in Si, Ge, GaAs and InP by 19%, and the traceless dipoles of 6 defects in Si and diamond by 26%, with every clear sign right. Most of those levels' shifts are largely the band's own. No other host was checked, and so no oxide or nitride.", "definitions": "Strain and stress are positive in tension. The conventional cell's a lies along x and its b in the plane of x and y, and tensors are listed as xx, yy, zz, yz, xz and xy. The elastic dipole is minus the formation energy's slope in the strain, with the atoms' chemical potentials fixed. The relaxation volume is that energy's slope in the pressure, where 1 Å³ is 6.24 meV/GPa. It's the crystal's change of volume at a fixed number of sites. An atom's listed neighbours are only its nearest, and may leave out bonds that are over about a tenth longer. A charged defect's values depend on where its electrons go, and have the Fermi level tied to the valence band's top unless they name the conduction band. Where a strain splits either edge, dipoles and slopes take its mean, while the series takes the highest valence state and the lowest conduction one. Under biaxial strain the crystal is a film on the named plane with a free face, and under uniaxial stress a bar along the named direction with free sides, both by linear elasticity. Slopes are for the printed orientation under each equivalent plane or direction. The series takes at each sign the one that lowers the energy most, as if the defect could turn. Each charge is oriented and turned by itself, so the difference of two charges' printed slopes needn't be a level's.", "notes": [], "host_crystal": {"space_group": "F-43m", "a_b_c_Å": {"HSE06": [4.349, 4.349, 4.349], "DD-r²SCAN": [4.344, 4.344, 4.344], "r²SCAN": [4.357, 4.357, 4.357]}, "volume_per_atom_Å3": {"HSE06": 10.28, "DD-r²SCAN": 10.25, "r²SCAN": 10.34}, "bulk_modulus_GPa": {"HSE06": 232, "DD-r²SCAN": 235, "r²SCAN": 226}, "elastic_constants_in_HSE06_GPa": {"C11": 416, "C12": 140, "C44": 259}, "band_gap_eV": {"HSE06": 2.22, "DD-r²SCAN": 2.6, "r²SCAN": 1.72}, "gap_under_pressure_meV_per_GPa": {"HSE06": -2.6, "DD-r²SCAN": -1.9, "r²SCAN": -2.8, "G₀W₀": -0.7}, "dipole_to_add_per_unit_charge_for_the_conduction_band_in_HSE06_eV": [-0.6, -0.6, -0.6, 0.0, 0.0, 0.0]}, "states": [{"charge": 0, "net_spin_μB": 1, "structure_in_HSE06": {"point_group_within_0.04_Å": "3m", "in_words": "One B has 3 C at 1.65 Å, and lies 0.36 Å from a site of Si, which in the perfect crystal has 4 neighbours at a mean 1.88 Å. The largest moments, in μB, are 0.47 on C.", "nearest_atoms_Å": ["B 0.00 0.00 0.00", "C -0.81 -0.81 1.19", "C -0.81 1.19 -0.81", "C 1.19 -0.81 -0.81", "C 1.39 1.39 1.39"]}, "Bader_charges_and_volumes_in_HSE06": "B +1.81 e and 3.3 Å³; the perfect host's C -2.86 e and 16.3 Å³; the perfect host's Si +2.86 e and 4.3 Å³", "elastic_dipole_eV": {"HSE06": [-6.0, -6.0, -6.0, 2.1, 2.1, 2.1], "DD-r²SCAN": [-5.7, -5.7, -5.7, 2.4, 2.4, 2.4], "r²SCAN": [-6.2, -6.2, -6.2, 1.8, 1.8, 1.8]}, "relaxation_volume_Å3": {"HSE06": -4.2, "DD-r²SCAN": -3.9, "r²SCAN": -4.4}, "slopes_of_the_formation_energy": {"meV_per_%_of_biaxial_strain": {"(0 0 1), (0 1 0), (1 0 0)": {"HSE06": 80, "DD-r²SCAN": 77, "r²SCAN": 83}}, "meV_per_%_of_strain_under_uniaxial_stress": {"[1 1 0], [0 1 1], [1 0 1]": {"HSE06": 22, "DD-r²SCAN": 18, "r²SCAN": 27}, "[1 -1 0], [1 0 -1], [0 1 -1]": {"HSE06": 62, "DD-r²SCAN": 64, "r²SCAN": 61}}}}, {"charge": -1, "net_spin_μB": 0, "structure_in_HSE06": {"point_group_within_0.04_Å": "-43m", "in_words": "One B has 4 C at 1.76 Å, and lies on a site of Si, which in the perfect crystal has 4 neighbours at a mean 1.88 Å.", "nearest_atoms_Å": ["B 0.00 0.00 0.00", "C -1.02 -1.02 1.02", "C -1.02 1.02 -1.02", "C 1.02 -1.02 -1.02", "C 1.02 1.01 1.02"]}, "Bader_charges_and_volumes_in_HSE06": "B +1.74 e and 3.3 Å³", "elastic_dipole_eV": {"HSE06": [-9.0, -9.0, -9.0, 0.0, 0.0, 0.0], "DD-r²SCAN": [-8.7, -8.7, -8.7, 0.0, 0.0, 0.0], "r²SCAN": [-8.7, -8.7, -8.7, 0.0, 0.0, 0.0]}, "relaxation_volume_Å3": {"HSE06": -6.2, "DD-r²SCAN": -6.0, "r²SCAN": -6.1}, "relaxation_volume_with_the_Fermi_level_at_the_conduction_band_Å3": {"HSE06": -5.8, "DD-r²SCAN": -5.7, "r²SCAN": -5.7}, "slopes_of_the_formation_energy": {"meV_per_%_of_biaxial_strain": {"(0 0 1), (0 1 0), (1 0 0)": {"HSE06": 119, "DD-r²SCAN": 118, "r²SCAN": 118}}, "meV_per_%_of_strain_under_uniaxial_stress": {"[1 1 0], [1 -1 0], [1 0 -1], [0 1 1], [0 1 -1], [1 0 1]": {"HSE06": 63, "DD-r²SCAN": 62, "r²SCAN": 62}}}}], "levels": [{"transition": "(0/-1)", "above_the_valence_band_eV": {"HSE06": 0.38, "DD-r²SCAN": 0.6, "r²SCAN": 0.13}, "growth_of_its_distance_from_the_valence_band_meV_per_GPa": {"HSE06": -13, "DD-r²SCAN": -13, "r²SCAN": -11}, "growth_of_its_distance_from_the_conduction_band_meV_per_GPa": {"HSE06": 10, "DD-r²SCAN": 11, "r²SCAN": 8}}], "agreement_of_the_methods": "Each of the defect's volumes and slopes has 3 methods. Of the 10 that aren't close to zero, they agree on every sign, and their range is a median 6% of the largest size. They agree on the order of the charges' volumes.", "series_in_HSE06": {"hydrostatic_pressure": {"volume_change_%": [-1.5, 0.0, 1.5], "pressure_GPa": [3.59, 0.0, -3.38], "band_gap_eV": [2.214, 2.224, 2.232], "charge_0": {"change_in_formation_energy_meV": [-96, 0, 86], "mean_distance_from_B_to_its_3_nearest_C_Å": [1.648, 1.652, 1.658]}, "charge_-1": {"change_in_formation_energy_meV": [-138, 0, 132], "mean_distance_from_B_to_its_4_nearest_C_Å": [1.749, 1.759, 1.77]}, "(0/-1)_above_the_valence_band_eV": [0.342, 0.385, 0.431]}, "biaxial_strain_on_(0 0 1)_unless_another_is_named": {"strain_%": [-2.0, -1.0, 0.0, 1.0, 2.0], "stress_GPa": [-9.89, -4.78, 0.0, 4.47, 8.65], "volume_change_per_unit_strain": 1.33, "band_gap_eV": [2.02, 2.123, 2.224, 2.052, 1.89], "rise_of_the_valence_top_beyond_its_mean_slope_meV": [89, 42, 0, 77, 153], "what_spin–orbit_coupling_would_add_to_that_rise_meV": [-1, -1, 0, -5, -6], "charge_0": {"change_in_formation_energy_meV": [-200, -89, 0, 72, 131], "mean_distance_from_B_to_its_3_nearest_C_Å": [1.647, 1.649, 1.652, 1.657, 1.662]}, "charge_-1": {"change_in_formation_energy_meV": [-334, -163, 0, 40, 79], "mean_distance_from_B_to_its_4_nearest_C_Å": [1.74, 1.75, 1.759, 1.769, 1.779]}, "(0/-1)_above_the_valence_band_eV": [0.25, 0.311, 0.385, 0.352, 0.333]}, "uniaxial_stress_along_[1 1 0]_unless_another_is_named": {"strain_%": [-1.0, 0.0, 1.0], "stress_GPa": [-5.02, 0.0, 4.76], "volume_change_per_unit_strain": 0.7, "band_gap_eV": [2.122, 2.224, 2.128], "rise_of_the_valence_top_beyond_its_mean_slope_meV": [70, 0, 40], "what_spin–orbit_coupling_would_add_to_that_rise_meV": [-6, 0, -4], "charge_0": {"direction": ["[1 -1 0]", null, "[1 1 0]"], "change_in_formation_energy_meV": [-63, 0, 14], "mean_distance_from_B_to_its_3_nearest_C_Å": [1.646, 1.652, 1.651]}, "charge_-1": {"change_in_formation_energy_meV": [-134, 0, 21], "mean_distance_from_B_to_its_4_nearest_C_Å": [1.754, 1.759, 1.765]}, "(0/-1)_above_the_valence_band_eV": [0.314, 0.385, 0.392]}}, "run_times": ["HSE06 relaxation and search for lower states of the perfect supercell, in the DFT code (256 atoms): 32 s on one H200.", "HSE06 relaxation and search for lower states, in the DFT code, 2 runs (256 atoms): 34 to 36 s each on one H200.", "HSE06 relaxations and searches for lower states under strain of the perfect supercell, in the DFT code, 3 runs (256 atoms): 43 to 71 s each on one H200.", "HSE06 relaxations and searches for lower states under strain of the perfect supercell, in the DFT code (256 atoms): 48 s on one H100.", "HSE06 relaxations and searches for lower states under strain, in the DFT code (256 atoms): 142 s on one H200.", "HSE06 relaxations and searches for lower states under strain, in the DFT code (256 atoms): 158 s on one H100.", "DD-r²SCAN relaxation and search for lower states of the perfect supercell, in the DFT code (256 atoms): 35 s on one H200.", "DD-r²SCAN relaxation and search for lower states, in the DFT code, 2 runs (256 atoms): 33 to 39 s each on one H100.", "r²SCAN relaxation and search for lower states of the perfect supercell, in the DFT code (256 atoms): 128 s on 8 vCPUs (AMD EPYC).", "r²SCAN relaxation and search for lower states, in the DFT code, 2 runs (256 atoms): 116 to 255 s each on 8 vCPUs (AMD EPYC)."]}